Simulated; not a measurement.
{"material": "CaPt2Ge2", "structure_type": "space group P4/nmm", "space_group": "P4/nmm (129)", "method": "Plane-wave PAW DFT, on a perfect, fully ordered crystal. r²SCAN, PBEsol and RPBE each relaxed it at 0 K within its space group, and searched its primitive cell for a lower electronic or magnetic state. Each keeps its own lattice. The main method is r²SCAN, whose lattice and moments any further method takes, with no such search. Spin–orbit coupling is left out unless it's named. The values are thermal means at 295 K over the interpolated bands' Fermi surface, of both spins. ρλ is the resistivity times the mean free path if every state has the same path, and at equal specularity and reflection a lower one usually means that walls and grain boundaries cost less. Its mean is that of the mean conductivity. The ballistic conductance is per area of the named plane. Sheets are counted in the double-zone scheme where the space group sticks bands together. A separate HSE06 run did search for a lower state, and the doubts give its result. These values have no lab check of their own.", "conventional_cell_by_method": {"r²SCAN": {"a_A": 4.2995, "c_A": 10.157}, "PBEsol": {"a_A": 4.2557, "c_A": 10.2167}, "RPBE": {"a_A": 4.3862, "c_A": 10.3048}}, "primitive_cell_in_r²SCAN": {"vectors_A": [[4.2995, 0.0, 0.0], [0.0, 4.2995, 0.0], [0.0, 0.0, 10.157]], "fractional_sites": [["Ca", 0.5, 0.0, 0.2522], ["Ca", 0.0, 0.5, 0.7478], ["Pt", 0.0, 0.0, 0.0], ["Pt", 0.5, 0.5, 0.0], ["Pt", 0.5, 0.0, 0.6275], ["Pt", 0.0, 0.5, 0.3725], ["Ge", 0.0, 0.0, 0.5], ["Ge", 0.5, 0.5, 0.5], ["Ge", 0.5, 0.0, 0.8697], ["Ge", 0.0, 0.5, 0.1303]]}, "doubts": ["Some of these results are doubtful; see the notes after them."], "by_method": {"r²SCAN": {"rho_lambda_1e-16_ohm_m2": {"along a": 9.53, "along c": 85.3, "mean": 13.5}, "ballistic_conductance_1e15_S_m2": {"(001)": 0.178, "(100)": 0.683, "(110)": 0.684, "(101)": 0.636, "(111)": 0.657, "mean over all planes": 0.554}, "area_of_both_spins_per_A2": 22.6, "mean_speed_1e5_m_s": 6.58, "states_per_eV_and_atom": 0.413}, "PBEsol": {"rho_lambda_1e-16_ohm_m2": {"along a": 9.24, "along c": 75.9, "mean": 13.1}, "ballistic_conductance_1e15_S_m2": {"(001)": 0.196, "(100)": 0.709, "(110)": 0.704, "(101)": 0.661, "(111)": 0.677, "mean over all planes": 0.574}, "area_of_both_spins_per_A2": 23.4, "mean_speed_1e5_m_s": 6.09, "states_per_eV_and_atom": 0.452}, "RPBE": {"rho_lambda_1e-16_ohm_m2": {"along a": 9.67, "along c": 65.6, "mean": 13.5}, "ballistic_conductance_1e15_S_m2": {"(001)": 0.196, "(100)": 0.686, "(110)": 0.669, "(101)": 0.64, "(111)": 0.646, "mean over all planes": 0.555}, "area_of_both_spins_per_A2": 22.6, "mean_speed_1e5_m_s": 6.06, "states_per_eV_and_atom": 0.473}, "r²SCAN with spin–orbit coupling": {"rho_lambda_1e-16_ohm_m2": {"along a": 10.3, "along c": 104.0, "mean": 14.7}, "ballistic_conductance_1e15_S_m2": {"(001)": 0.152, "(100)": 0.625, "(110)": 0.636, "(101)": 0.581, "(111)": 0.612, "mean over all planes": 0.51}, "area_of_both_spins_per_A2": 20.8, "mean_speed_1e5_m_s": 6.0, "states_per_eV_and_atom": 0.419}, "LAK": {"rho_lambda_1e-16_ohm_m2": {"along a": 9.8, "along c": 93.2, "mean": 14.0}, "ballistic_conductance_1e15_S_m2": {"(001)": 0.169, "(100)": 0.664, "(110)": 0.665, "(101)": 0.617, "(111)": 0.639, "mean over all planes": 0.537}, "area_of_both_spins_per_A2": 21.9, "mean_speed_1e5_m_s": 6.77, "states_per_eV_and_atom": 0.387}, "TASK": {"rho_lambda_1e-16_ohm_m2": {"along a": 9.71, "along c": 90.2, "mean": 13.8}, "ballistic_conductance_1e15_S_m2": {"(001)": 0.17, "(100)": 0.671, "(110)": 0.671, "(101)": 0.624, "(111)": 0.645, "mean over all planes": 0.543}, "area_of_both_spins_per_A2": 22.1, "mean_speed_1e5_m_s": 7.24, "states_per_eV_and_atom": 0.369}, "HSE06": {"rho_lambda_1e-16_ohm_m2": {"along a": 9.88, "along c": 51.6, "mean": 13.5}, "ballistic_conductance_1e15_S_m2": {"(001)": 0.215, "(100)": 0.664, "(110)": 0.664, "(101)": 0.629, "(111)": 0.645, "mean over all planes": 0.554}, "area_of_both_spins_per_A2": 22.6, "mean_speed_1e5_m_s": 7.67, "states_per_eV_and_atom": 0.354}}, "mean_rho_lambda": {"range_across_methods_as_percent_of_their_mean": 12.0, "over_copper's_in_the_same_functional": {"r²SCAN": 2.06, "PBEsol": 2.0, "RPBE": 1.95, "r²SCAN with spin–orbit coupling": 2.23, "LAK": 2.12, "TASK": 2.1, "HSE06": 2.05}}, "sheets_in_r²SCAN_at_0_K_with_at_least_1_percent_of_the_area": [{"copies": 1, "form": "open", "percent_of_the_area": 29.0, "mean_speed_1e5_m_s": 6.58}, {"copies": 2, "form": "open", "percent_of_the_area": 30.0, "mean_speed_1e5_m_s": 6.57}, {"copies": 2, "form": "open", "percent_of_the_area": 18.0, "mean_speed_1e5_m_s": 6.81}, {"copies": 4, "form": "open", "percent_of_the_area": 21.0, "mean_speed_1e5_m_s": 6.67}, {"copies": 1, "form": "open", "percent_of_the_area": 2.6, "mean_speed_1e5_m_s": 3.71}], "percent_of_the_projected_states_within_0.1_eV_of_the_Fermi_level_in_r²SCAN": {"Ca s": 1, "Ca p": 1, "Ca d": 7, "Pt s": 4, "Pt p": 5, "Pt d": 34, "Ge s": 5, "Ge p": 43}, "notes_on_the_results": {"doubts": ["In r²SCAN, RPBE and r²SCAN with spin–orbit coupling the program warned that its phonons hadn't converged with their meshes.", "Its lattice has imaginary harmonic phonons at 295 K in r²SCAN, PBEsol, RPBE and r²SCAN with spin–orbit coupling, of up to 5.2i meV. Whether the real crystal keeps this structure wasn't calculated.", "In HSE06 the program warned of a possible lower state, with a gap or unpaired spins, though true metals can get that warning too. A search of the primitive cell found none."]}, "run_times": ["r²SCAN relaxation of the crystal, with a search for lower electronic states, in the DFT code (10 atoms): 90 s on 32 vCPUs (AMD EPYC).", "PBEsol relaxation of the crystal, with a search for lower electronic states, in the DFT code (10 atoms): 46 s on 32 vCPUs (AMD EPYC).", "RPBE relaxation of the crystal, with a search for lower electronic states, in the DFT code (10 atoms): 111 s on 32 vCPUs (Intel Xeon).", "r²SCAN Fermi surface, in the DFT code (10 atoms): 98 s on 16 vCPUs (Intel Xeon).", "PBEsol Fermi surface, in the DFT code (10 atoms): 23 s on 16 vCPUs (Intel Xeon 6975P-C).", "RPBE Fermi surface, in the DFT code (10 atoms): 12 s on 16 vCPUs (AMD EPYC).", "r²SCAN with spin–orbit coupling Fermi surface, in the DFT code (10 atoms): 107 s on 16 vCPUs (Intel Xeon).", "LAK Fermi surface, in the DFT code (10 atoms): 22 s on 16 vCPUs (AMD EPYC).", "TASK Fermi surface, in the DFT code (10 atoms): 32 s on 16 vCPUs (AMD EPYC 9755).", "HSE06 Fermi surface, in the DFT code (10 atoms): 74 s on 16 vCPUs (Intel Xeon).", "HSE06 Fermi surface after a search for lower electronic states, in the DFT code (10 atoms): 311 s on 16 vCPUs (Intel Xeon 6975P-C)."]}